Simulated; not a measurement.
{"series": "The wires of Al3Zr (D023) along [110]", "what_changes": "the diameter, and with it the cross-section's shape and any surplus element", "about": "These values are gathered from the members' own records, and the series may have further members that aren't given here. A pair of members is compared in the methods that have both. The methods disagree on it if two put it in opposite orders, each by more than any stated margin, and it's otherwise too close to tell if one is within that margin. Signs are counted likewise. A percentage is null where the mean size is within the margin. Agreement between methods doesn't show that they're right.", "quantities": [{"quantity": "the ballistic conductance per area along [110], in 1/(fΩ m²)", "methods_and_checks": [{"for": ["0.48 nm, of Al4Zr2", "0.56 nm, of Al6Zr2"], "about": "Plane-wave DFT in VASP, for perfect, free-standing cuts through the crystal, relaxed in r²SCAN in their shortest repeat, and scaled to each other method's lattice. Sizes are nominal. The ballistic conductance counts the open channels at 300 K, and isn't a resistivity. It hasn't been checked against measurements."}, {"for": ["0.79 nm, of Al12Zr4", "0.96 nm, of Al18Zr6", "1.36 nm, of Al36Zr12"], "about": "Plane-wave DFT in VASP, for perfect, free-standing cuts through the crystal, relaxed in r²SCAN in their shortest repeat, and scaled to each other method's lattice. PBEsol+SOC has spin–orbit coupling. Sizes are nominal. The ballistic conductance counts the open channels at 300 K, and isn't a resistivity. It hasn't been checked against measurements."}], "members": [{"member": "0.48 nm, of Al4Zr2", "note": "It has moments in r²SCAN, unlike the bulk in these runs. r²SCAN tends to overestimate a metal's moments, so they may be too large or spurious. In r²SCAN a start from larger moments didn't settle or gave no result. In RPBE the conductance changes by over half within 0.1 eV of the chemical potential, so a small error in the levels would move it much.", "r²SCAN": 0.436, "PBEsol": 0.716, "RPBE": 0.6}, {"member": "0.56 nm, of Al6Zr2", "note": "An atom moved by 0.8 Å from the ideal cut, so this has partly rebuilt itself, and may no longer have the named faces or the crystal's packing. It has moments in r²SCAN, unlike the bulk in these runs. r²SCAN tends to overestimate a metal's moments, so they may be too large or spurious.", "r²SCAN": 0.702, "PBEsol": 0.839, "RPBE": 0.689}, {"member": "0.79 nm, of Al12Zr4", "note": "It has moments in r²SCAN, unlike the bulk in these runs. r²SCAN tends to overestimate a metal's moments, so they may be too large or spurious. Only r²SCAN's values are of a state with spin, as the other methods' final runs have none, which is part of their spread. In r²SCAN two starts ended in different states of the spins, and this is the lowest that we found. In PBEsol, RPBE and PBEsol+SOC the conductance changes by over half within 0.1 eV of the chemical potential, so a small error in the levels would move it much.", "r²SCAN": 0.397, "PBEsol": 0.416, "RPBE": 0.414, "PBEsol+SOC": 0.399}, {"member": "0.96 nm, of Al18Zr6", "note": "In RPBE the structure from r²SCAN's first relaxation is over 10 meV lower than this one, and has a conductance that differs by over a tenth. So any agreement between the methods rests on this structure. It has moments in r²SCAN, unlike the bulk in these runs. r²SCAN tends to overestimate a metal's moments, so they may be too large or spurious. The methods differ by over half on the largest moment, which is part of their spread. In r²SCAN two starts ended in different states of the spins, and this is the lowest that we found. In RPBE the conductance changes by over half within 0.1 eV of the chemical potential, so a small error in the levels would move it much.", "r²SCAN": 0.22, "PBEsol": 0.377, "RPBE": 0.341, "PBEsol+SOC": 0.36}, {"member": "1.36 nm, of Al36Zr12", "note": "It has moments in r²SCAN, unlike the bulk in these runs. r²SCAN tends to overestimate a metal's moments, so they may be too large or spurious. The methods differ by over half on the largest moment, which is part of their spread. Its moments gain only 29 meV, on few k-points, and weren't checked on denser ones, which removed some such gains in other wires. PBEsol's state has some spin, which PBEsol+SOC leaves out, so their difference needn't have the size, or even the sign, of spin–orbit coupling's own effect.", "r²SCAN": 0.299, "PBEsol": 0.297, "RPBE": 0.288, "PBEsol+SOC": 0.282}], "agreement": {"margin": 0.01, "all methods": {"on_each_member's_sign": {"agree": 5, "disagree": 0}, "on_each_pair's_order": {"agree": 9, "disagree": 1}}, "PBEsol against r²SCAN": {"on_each_member's_sign": {"agree": 5, "disagree": 0}, "on_each_pair's_order": {"agree": 9, "disagree": 1}, "mean_difference": 0.118, "mean_absolute_difference_as_percent_of_the_mean_size": 29.0, "mean_absolute_difference_in_changes_between_members_as_percent_of_their_mean_size": 63.8}, "RPBE against r²SCAN": {"on_each_member's_sign": {"agree": 5, "disagree": 0}, "on_each_pair's_order": {"agree": 9, "disagree": 1}, "mean_difference": 0.0556, "mean_absolute_difference_as_percent_of_the_mean_size": 15.9, "mean_absolute_difference_in_changes_between_members_as_percent_of_their_mean_size": 44.1}, "PBEsol+SOC against r²SCAN": {"on_each_member's_sign": {"agree": 3, "disagree": 0}, "on_each_pair's_order": {"agree": 2, "disagree": 1}, "mean_difference": 0.0417, "mean_absolute_difference_as_percent_of_the_mean_size": 17.4, "mean_absolute_difference_in_changes_between_members_as_percent_of_their_mean_size": 88.7}}}, {"quantity": "the excess energy over the bulk and any surplus element, for the nominal surface, in J/m²", "methods_and_checks": [{"for": ["0.48 nm, of Al4Zr2", "0.56 nm, of Al6Zr2"], "about": "Plane-wave DFT in VASP, for perfect, free-standing cuts through the crystal, relaxed in r²SCAN in their shortest repeat, and scaled to each other method's lattice. Sizes are nominal. The ballistic conductance counts the open channels at 300 K, and isn't a resistivity. It hasn't been checked against measurements."}, {"for": ["0.79 nm, of Al12Zr4", "0.96 nm, of Al18Zr6", "1.36 nm, of Al36Zr12"], "about": "Plane-wave DFT in VASP, for perfect, free-standing cuts through the crystal, relaxed in r²SCAN in their shortest repeat, and scaled to each other method's lattice. PBEsol+SOC has spin–orbit coupling. Sizes are nominal. The ballistic conductance counts the open channels at 300 K, and isn't a resistivity. It hasn't been checked against measurements."}], "members": [{"member": "0.48 nm, of Al4Zr2", "note": "It has moments in r²SCAN, unlike the bulk in these runs. r²SCAN tends to overestimate a metal's moments, so they may be too large or spurious. In r²SCAN a start from larger moments didn't settle or gave no result. In RPBE the conductance changes by over half within 0.1 eV of the chemical potential, so a small error in the levels would move it much.", "r²SCAN": 1.9, "PBEsol": 1.98, "RPBE": 1.64}, {"member": "0.56 nm, of Al6Zr2", "note": "An atom moved by 0.8 Å from the ideal cut, so this has partly rebuilt itself, and may no longer have the named faces or the crystal's packing. It has moments in r²SCAN, unlike the bulk in these runs. r²SCAN tends to overestimate a metal's moments, so they may be too large or spurious.", "r²SCAN": 1.76, "PBEsol": 1.85, "RPBE": 1.51}, {"member": "0.79 nm, of Al12Zr4", "note": "It has moments in r²SCAN, unlike the bulk in these runs. r²SCAN tends to overestimate a metal's moments, so they may be too large or spurious. Only r²SCAN's values are of a state with spin, as the other methods' final runs have none, which is part of their spread. In r²SCAN two starts ended in different states of the spins, and this is the lowest that we found. In PBEsol, RPBE and PBEsol+SOC the conductance changes by over half within 0.1 eV of the chemical potential, so a small error in the levels would move it much.", "r²SCAN": 1.72, "PBEsol": 1.79, "RPBE": 1.47}, {"member": "0.96 nm, of Al18Zr6", "note": "In RPBE the structure from r²SCAN's first relaxation is over 10 meV lower than this one, and has a conductance that differs by over a tenth. So any agreement between the methods rests on this structure. It has moments in r²SCAN, unlike the bulk in these runs. r²SCAN tends to overestimate a metal's moments, so they may be too large or spurious. The methods differ by over half on the largest moment, which is part of their spread. In r²SCAN two starts ended in different states of the spins, and this is the lowest that we found. In RPBE the conductance changes by over half within 0.1 eV of the chemical potential, so a small error in the levels would move it much.", "r²SCAN": 1.75, "PBEsol": 1.82, "RPBE": 1.5}, {"member": "1.36 nm, of Al36Zr12", "note": "It has moments in r²SCAN, unlike the bulk in these runs. r²SCAN tends to overestimate a metal's moments, so they may be too large or spurious. The methods differ by over half on the largest moment, which is part of their spread. Its moments gain only 29 meV, on few k-points, and weren't checked on denser ones, which removed some such gains in other wires. PBEsol's state has some spin, which PBEsol+SOC leaves out, so their difference needn't have the size, or even the sign, of spin–orbit coupling's own effect.", "r²SCAN": 1.77, "PBEsol": 1.84, "RPBE": 1.52}], "agreement": {"margin": 0.03, "all methods": {"on_each_member's_sign": {"agree": 5, "disagree": 0}, "on_each_pair's_order": {"agree": 6, "disagree": 0, "too_close_to_tell": 4}}, "PBEsol against r²SCAN": {"on_each_member's_sign": {"agree": 5, "disagree": 0}, "on_each_pair's_order": {"agree": 6, "disagree": 0, "too_close_to_tell": 4}, "mean_difference": 0.076, "mean_absolute_difference_as_percent_of_the_mean_size": 4.3, "mean_absolute_difference_in_changes_between_members_as_percent_of_their_mean_size": 13.2}, "RPBE against r²SCAN": {"on_each_member's_sign": {"agree": 5, "disagree": 0}, "on_each_pair's_order": {"agree": 6, "disagree": 0, "too_close_to_tell": 4}, "mean_difference": -0.252, "mean_absolute_difference_as_percent_of_the_mean_size": 14.2, "mean_absolute_difference_in_changes_between_members_as_percent_of_their_mean_size": 5.3}}}]}